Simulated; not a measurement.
{"property": "how strain changes a point defect's energies", "host": "4H-SiC", "formula": "SiC", "defect": "O on a site of C paired with an interstitial O", "symbol": "O_C–O_i", "method": "Plane-wave PAW DFT, in a supercell of 160 sites with one k-point away from Γ, Gaussian smearing of 0.01 eV and no symmetry, at 0 K and without vibrations, dispersion or spin–orbit coupling. Each charge starts from its own lowest site, structure and spin, which a search of many sites, rebonded shapes and random moves had found in r²SCAN and HSE06, without strain and with an older build. HSE06 relaxed the atoms to 0.005 eV/Å without strain, and to 0.01 at each strain of the series. DD-r²SCAN and r²SCAN each moved the atoms again, without strain. Each method has its own lattice and elastic constants, and its cutoff's middle is 510 eV in HSE06, 570 eV in DD-r²SCAN and 570 eV in r²SCAN. DD-r²SCAN is a dielectric-dependent global hybrid on r²SCAN, whose 15.1% of exact exchange is the inverse of r²SCAN's optical permittivity. G₀W₀ gives only the slope of the host's gap, on r²SCAN's orbitals and lattice and among 6×6×2 k-points. Each relaxed cell was searched for lower electronic states. A strained one starts from the unstrained structure and magnetic order, so another form may come lower under strain. Dipoles come from the stress less the perfect supercell's, averaged over the defect's own symmetry. Charged formation energies have Kumagai and Oba's correction, with r²SCAN's static permittivity and its slope in the strain. Their dipoles take the band edge's own slope, in place of the program's estimated offset.", "known_error": "Against measurements, and as a share of their mean size, HSE06 missed the volumes of 12 dopants in Si, Ge, GaAs and diamond by 20% on average, the pressure shifts of 16 levels in Si, Ge, GaAs and InP by 19%, and the traceless dipoles of 6 defects in Si and diamond by 26%, with every clear sign right. Most of those levels' shifts are largely the band's own. No other host was checked, and so no oxide or nitride.", "definitions": "Strain and stress are positive in tension. The conventional cell's a lies along x and its b in the plane of x and y, and tensors are listed as xx, yy, zz, yz, xz and xy. The elastic dipole is minus the formation energy's slope in the strain, with the atoms' chemical potentials fixed. The relaxation volume is that energy's slope in the pressure, where 1 Å³ is 6.24 meV/GPa. It's the crystal's change of volume at a fixed number of sites. An atom's listed neighbours are only its nearest, and may leave out bonds that are over about a tenth longer. A charged defect's values depend on where its electrons go, and have the Fermi level tied to the valence band's top unless they name the conduction band. Where a strain splits either edge, dipoles and slopes take its mean, while the series takes the highest valence state and the lowest conduction one. Under biaxial strain the crystal is a film on the named plane with a free face, and under uniaxial stress a bar along the named direction with free sides, both by linear elasticity. Slopes are for the printed orientation under each equivalent plane or direction. The series takes at each sign the one that lowers the energy most, as if the defect could turn. Each charge is oriented and turned by itself, so the difference of two charges' printed slopes needn't be a level's. The values hold only for the printed form and its copies under the host's symmetry. Any form on an unlike site or along an unlike bond (basal instead of along c, or the reverse) wasn't strained, though it can lie close in energy and have slopes of the other sign.", "notes": [], "host_crystal": {"space_group": "P6_3mc", "a_b_c_Å": {"HSE06": [3.073, 3.073, 10.056], "DD-r²SCAN": [3.069, 3.069, 10.048], "r²SCAN": [3.078, 3.078, 10.077]}, "volume_per_atom_Å3": {"HSE06": 10.28, "DD-r²SCAN": 10.25, "r²SCAN": 10.33}, "bulk_modulus_GPa": {"HSE06": 232, "DD-r²SCAN": 235, "r²SCAN": 227}, "elastic_constants_in_HSE06_GPa": {"C11": 528, "C12": 115, "C13": 57, "C33": 577, "C44": 171, "C66": 207}, "band_gap_eV": {"HSE06": 3.15, "DD-r²SCAN": 3.51, "r²SCAN": 2.61}, "gap_under_pressure_meV_per_GPa": {"HSE06": 2.3, "DD-r²SCAN": 3.0, "r²SCAN": 2.3, "G₀W₀": 4.4}, "dipole_to_add_per_unit_charge_for_the_conduction_band_in_HSE06_eV": [-2.6, -2.6, 6.8, 0.0, 0.0, 0.0]}, "states": [{"charge": 2, "net_spin_μB": 0, "structure_in_HSE06": {"point_group_within_0.1_Å": "m", "in_words": "One O lies between the sites, with 1 C at 1.44 Å and 1 Si at 1.59 Å. One O has 3 Si at 1.80 to 1.82 Å, and lies 0.54 Å from a site of C, which in the perfect crystal has 4 neighbours at a mean 1.88 Å. The host's other largest moves are Si by 0.47 Å and C by 0.33 Å.", "nearest_atoms_Å": ["O -0.01 -0.82 -0.75", "O 0.01 0.82 0.75", "C 0.00 -1.81 -1.80", "Si 0.01 0.74 -1.06", "Si 1.61 1.33 1.39", "Si -1.61 1.32 1.39"]}, "Bader_charges_and_volumes_in_HSE06": "O -1.47 e and 10.2 Å³; O -1.71 e and 11.9 Å³; the perfect host's C -2.86 e and 16.3 Å³; the perfect host's Si +2.86 e and 4.3 Å³", "elastic_dipole_eV": {"HSE06": [7.5, 39.8, -9.7, 3.5, 0.0, 0.0], "DD-r²SCAN": [7.1, 40.7, -10.2, 3.6, 0.0, 0.0], "r²SCAN": [7.5, 40.4, -9.4, 3.4, 0.0, 0.0]}, "relaxation_volume_Å3": {"HSE06": 8.6, "DD-r²SCAN": 8.5, "r²SCAN": 9.0}, "relaxation_volume_with_the_Fermi_level_at_the_conduction_band_Å3": {"HSE06": 9.3, "DD-r²SCAN": 9.4, "r²SCAN": 9.7}, "slopes_of_the_formation_energy": {"meV_per_%_of_biaxial_strain": {"(0 0 1)": {"HSE06": -492, "DD-r²SCAN": -496, "r²SCAN": -496}}, "meV_per_%_of_strain_under_uniaxial_stress": {"[1 0 0]": {"HSE06": 1, "DD-r²SCAN": 4, "r²SCAN": -1}, "[1 1 0], [0 1 0]": {"HSE06": -292, "DD-r²SCAN": -299, "r²SCAN": -297}}}}, {"charge": 0, "net_spin_μB": 0, "structure_in_HSE06": {"point_group_within_0.1_Å": "m", "in_words": "One O lies between the sites, with 2 Si at 1.61 to 1.62 Å. One O lies between the sites, with 2 Si at 1.61 Å. A site of C, which in the perfect crystal has 4 neighbours at a mean 1.88 Å, is empty, with 4 Si at 2.05 to 2.08 Å from its middle.", "nearest_atoms_Å": ["O 0.74 -0.41 -0.62", "O -0.75 0.42 0.64", "Si -1.73 -0.86 0.75", "Si -0.12 1.90 0.74", "Si 0.14 -0.08 -2.09", "Si 1.72 -0.99 0.52"]}, "Bader_charges_and_volumes_in_HSE06": "O -1.70 e and 11.1 Å³; O -1.70 e and 11.0 Å³", "elastic_dipole_eV": {"HSE06": [17.8, 10.5, 14.2, 3.3, -5.7, -6.3], "DD-r²SCAN": [18.2, 10.6, 14.2, 3.4, -5.9, -6.6], "r²SCAN": [17.9, 10.5, 14.0, 3.3, -5.8, -6.4]}, "relaxation_volume_Å3": {"HSE06": 9.8, "DD-r²SCAN": 9.8, "r²SCAN": 10.0}, "slopes_of_the_formation_energy": {"meV_per_%_of_biaxial_strain": {"(0 0 1)": {"HSE06": -255, "DD-r²SCAN": -262, "r²SCAN": -259}}, "meV_per_%_of_strain_under_uniaxial_stress": {"[1 0 0], [0 1 0]": {"HSE06": -145, "DD-r²SCAN": -150, "r²SCAN": -148}, "[1 1 0]": {"HSE06": -13, "DD-r²SCAN": -13, "r²SCAN": -14}}}}], "levels": [{"transition": "(+2/0)", "notes": ["These charges' lowest forms are different centres, on unlike sites. So this level and its shifts hold only if the defect can move from one to the other.", "In r²SCAN it lies outside the gap."], "above_the_valence_band_eV": {"HSE06": 0.44, "DD-r²SCAN": 0.47, "r²SCAN": -0.03}, "growth_of_its_distance_from_the_valence_band_meV_per_GPa": {"HSE06": 4, "DD-r²SCAN": 4, "r²SCAN": 3}, "growth_of_its_distance_from_the_conduction_band_meV_per_GPa": {"HSE06": -2, "DD-r²SCAN": -1, "r²SCAN": -1}}], "agreement_of_the_methods": "Each of the defect's volumes and slopes has 3 methods. Of the 9 that aren't close to zero, they agree on every sign, and their range is a median 4% of the largest size. They agree on the order of the charges' volumes.", "series_in_HSE06": {"hydrostatic_pressure": {"volume_change_%": [-1.5, 0.0, 1.5], "pressure_GPa": [3.6, 0.0, -3.38], "band_gap_eV": [3.153, 3.146, 3.138], "charge_+2": {"change_in_formation_energy_meV": [190, 0, -188], "the_same_at_the_conduction_band_meV": [204, 0, -204], "mean_distance_from_O_to_its_1_nearest_C_Å": [1.436, 1.437, 1.437], "mean_distance_from_O_to_its_3_nearest_Si_Å": [1.802, 1.808, 1.814]}, "charge_0": {"change_in_formation_energy_meV": [216, 0, -209], "mean_distance_from_O_to_its_2_nearest_Si_Å": [1.61, 1.615, 1.619]}, "(+2/0)_between_different_centres_above_the_valence_band_eV": [0.453, 0.441, 0.43]}, "biaxial_strain_on_(0 0 1)": {"strain_%": [-2.0, -1.0, 0.0, 1.0, 2.0], "stress_GPa": [-13.7, -6.58, 0.0, 6.06, 11.62], "volume_change_per_unit_strain": 1.8, "band_gap_eV": [2.986, 3.073, 3.146, 3.145, 3.042], "rise_of_the_valence_top_beyond_its_mean_slope_meV": [13, 3, 0, 64, 161], "charge_+2": {"change_in_formation_energy_meV": [988, 495, 0, -371, -678], "the_same_at_the_conduction_band_meV": [667, 349, 0, -373, -887], "mean_distance_from_O_to_its_1_nearest_C_Å": [1.43, 1.434, 1.437, 1.441, 1.445], "mean_distance_from_O_to_its_3_nearest_Si_Å": [1.817, 1.809, 1.808, 1.81, 1.814]}, "charge_0": {"change_in_formation_energy_meV": [486, 250, 0, -258, -522], "mean_distance_from_O_to_its_2_nearest_Si_Å": [1.607, 1.61, 1.615, 1.619, 1.624]}, "(+2/0)_between_different_centres_above_the_valence_band_eV": [0.19, 0.318, 0.441, 0.497, 0.519]}, "uniaxial_stress_along_[1 0 0]_unless_another_is_named": {"strain_%": [-1.0, 0.0, 1.0], "stress_GPa": [-5.12, 0.0, 4.87], "volume_change_per_unit_strain": 0.71, "band_gap_eV": [3.04, 3.146, 3.069], "rise_of_the_valence_top_beyond_its_mean_slope_meV": [55, 0, 50], "charge_+2": {"direction": ["[1 0 0]", null, "[1 1 0]"], "change_in_formation_energy_meV": [105, 0, -200], "the_same_at_the_conduction_band_meV": [-107, 0, -354], "mean_distance_from_O_to_its_1_nearest_C_Å": [1.436, 1.437, 1.439], "mean_distance_from_O_to_its_3_nearest_Si_Å": [1.801, 1.808, 1.805]}, "charge_0": {"direction": ["[1 1 0]", null, "[1 0 0]"], "change_in_formation_energy_meV": [11, 0, -149], "mean_distance_from_O_to_its_2_nearest_Si_Å": [1.61, 1.615, 1.615]}, "(+2/0)_between_different_centres_above_the_valence_band_eV": [0.394, 0.441, 0.466]}}, "run_times": ["HSE06 relaxation and search for lower states of the perfect supercell, in the DFT code (160 atoms): 21 s on one H100.", "HSE06 relaxation and search for lower states, in the DFT code, 2 runs (161 atoms): 22 to 27 s each on one H200.", "HSE06 relaxations and searches for lower states under strain of the perfect supercell, in the DFT code, 4 runs (160 atoms): 33 to 60 s each on one H200.", "HSE06 relaxations and searches for lower states under strain, in the DFT code (161 atoms): 146 s on one H100.", "HSE06 relaxations and searches for lower states under strain, in the DFT code (161 atoms): 137 s on one H200.", "DD-r²SCAN relaxation and search for lower states of the perfect supercell, in the DFT code (160 atoms): 26 s on one H100.", "DD-r²SCAN relaxation and search for lower states, in the DFT code, 2 runs (161 atoms): 28 to 33 s each on one H200.", "r²SCAN relaxation and search for lower states of the perfect supercell, in the DFT code (160 atoms): 89 s on 8 vCPUs (AMD EPYC).", "r²SCAN relaxation and search for lower states, in the DFT code, 2 runs (161 atoms): 114 to 160 s each on 8 vCPUs (AMD EPYC)."]}